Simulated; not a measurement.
{"material": "I4/mmm MoSi₂(001) on P4₂/nmc HfO₂(001)", "family": "metals on semiconductors and insulators", "design": {"substrate": "HfO2 P4_2/nmc", "film": "MoSi2", "fit": 1}, "method": "One abrupt interface between two stoichiometric slabs in vacuum, at 0 K, with the film strained to the substrate. Indices are on the axes of each space group's standard setting. Each crystal was relaxed beforehand in r²SCAN+rVV10 in VASP. The learned potential PET-MAD ranked its faces and endings, and with D3 chose the arrangement, and but for magnetic metals and some other magnets set the film's thinning and inner displacements and each slab's far face, which DFT holds as they are. r²SCAN+rVV10 in our DFT code (PAW, 480 eV, dipole correction) relaxed up to 6 Å on each side of the interface, and the same atoms of each slab alone, for up to three pairs of endings. The values are those of the pair with the highest work of separation less the cost of its two cuts, which is the potential's less what the bare slabs gain in DFT. Band edges are those of the unstrained bulk crystals in HSE06, plus any spin–orbit shift from r²SCAN in VASP, lined up by the atoms' potentials in each slab's middle, and followed to the interface along any field there.", "check_against_measurements": {"summary": "The barriers were compared with published measurements on 249 pairs, whatever face was measured and with a pair's two barriers related by its measured gap, and were 0.45 eV off for electrons and 0.53 for holes (root mean square), with the largest misses on wide gaps. Their differences between two substrates under one metal beat predicting none, though for electrons only narrowly without the gaps of over 5 eV, but those between two metals on one substrate didn't: they were 0.44 eV off against 0.38, though 70% of those measured at 0.2 eV or more had the right sign. The works were compared with those of 62 pairs, mostly from liquid drops on ceramics or glass and then raised by 28% (the median by which the solid metals' calculated surface energies exceed their liquids' measured surface tensions), and were 0.76 J/m² too high on average, most of all on nitrides, SiC and diamond, and their differences were worse than predicting none (1.04 against 0.54 J/m²). The dipole is unchecked. Where two metals' barriers were calculated to differ by 0.65 eV or more, the measured difference was typically a third of that, so a ranking of metals is the calculation's, and may not hold in real contacts. The 25 electron barriers that were calculated at 0.6 eV or less, with 1.5 eV or more for holes, were 0.5 eV too low on average. About a fifth of the library was added after this comparison: most of its magnets, ordered alloys and semimetals, every crystal of over 24 atoms, and those with Pr, Nd or a noble gas. Eleven electron barriers with those metals, seven of them Cr's, were then 0.77 eV off, or 0.43 without Cr on BN, which was 2.2 eV too low. Three more were stopped unfinished.", "properties": {"electron barrier": {"bar": "missed, with an error in a change of substrate of 0.63 eV, against a bar of 0.40 and 1.31 for predicting no change", "least_change_taken_as_resolved": "0.65 eV"}, "hole barrier": {"bar": "missed, with an error in a change of substrate of 0.80 eV, against a bar of 0.40 and 1.71 for predicting no change", "least_change_taken_as_resolved": "0.8 eV"}}, "failed": {"a barrier's change between two metals on one substrate": "an error of 0.44 eV, against a bar of 0.40 and 0.38 for predicting no change", "work of separation": "an error in a change of 1.04 J/m², against a bar of 0.45 and 0.54 for predicting no change"}}, "known_limit": "Against measurements of liquid metals on crystals with a gap, this method's works of separation did worse than predicting no change. They are those of ideal, clean faces, and can be many times the measured ones, above all on diamond, SiC and nitrides.", "warnings": ["Nothing tests how far the two crystals would react in time, or whether this interface could be grown. Other faces, endings or oxygen contents can give very different values."], "caution": "Some of these results are doubtful; see the notes after them.", "substrate": {"formula": "HfO2", "space_group": "P4_2/nmc", "lattice_lengths_A": [3.564, 3.564, 5.152], "face": "(001)", "cells_in_the_ending": 1, "outer_planes_before_relaxing": "O, Hf at 1.0 Å, O at 2.1 Å, O at 2.6 Å", "on_the_relaxed_bare_face": "each element's outermost atom lies at a depth of 0.0 Å for O and 0.9 Å for Hf", "hse06_gap_eV": 6.3, "r2scan_rvv10_gap_without_spin_orbit_coupling_eV": 5.16, "spin_orbit_coupling_included": true, "bare_ionisation_energy_eV": 9.05, "bare_electron_affinity_eV": 2.75}, "film": {"formula": "MoSi2", "space_group": "I4/mmm", "lattice_lengths_A": [3.198, 3.198, 7.817], "face": "(001)", "cells_in_the_ending": 1, "outer_planes_before_relaxing": "Si, Mo at 1.3 Å, Si at 2.6 Å", "on_the_relaxed_bare_face": "each element's outermost atom lies at a depth of 0.0 Å for Si and 1.2 Å for Mo", "note": "The lattice lengths are the unstrained crystal's, and the bare levels the strained film's.", "bare_work_function_eV": 4.6}, "fit": "5 cells of MoSi₂(001) on 4 of HfO₂(001), with [2-10] along [100], in 50.8 Å² and 129 atoms; the film is strained by −0.3% and −0.3% in the plane and +0.4% along its normal", "values": {"electron_barrier_eV": 1.44, "hole_barrier_eV": 4.86, "work_of_separation_J_per_m2": 1.71, "shortest_distance_across_A": 1.71, "interface_dipole_eV": 0.41}, "standard_errors": {}, "definitions": {"electron_barrier_eV": "The substrate's conduction edge less the Fermi level.", "hole_barrier_eV": "The Fermi level less the substrate's valence edge.", "work_of_separation_J_per_m2": "The energy to part the interface into two relaxed slabs, with the film still strained.", "shortest_distance_across_A": "The shortest distance between an atom of the substrate and one of the film.", "interface_dipole_eV": "How far joining raises the film's levels against the substrate's, from where a common vacuum level puts them."}, "search": ["the learned potential PET-MAD, with D3's dispersion, relaxed 32 placings, and has a work of separation of 1.55 J/m² for this one", "HfO₂ ends, before relaxing and in one cell of its face, in O, Hf at 1.0 Å, O at 2.1 Å, O at 2.6 Å", "MoSi₂ ends, before relaxing and in one cell of its face, in Si, Mo at 1.3 Å, Si at 2.6 Å"], "other_endings": [], "bonding": "shortest distance across 1.71 Å (Si–O, the film's atom first); contacts within 1.17 times their covalent radii and 0.7 Å of both atoms' shortest: Si–O 7.9 per nm² at 1.71–1.74 Å, Si–Hf 3.9 per nm² at 2.77–3.13 Å, Mo–Hf 3.9 per nm² at 3.47–3.49 Å", "structure": {"cell_A": [[7.128, 0.0, 0.0], [0.0, 7.128, 0.0], [0.0, 0.0, 43.2]], "symbols": "O Hf O O Hf O O Hf O O Hf O O Hf O O Hf O O Hf O O Hf O O Hf O O Hf O O Hf O O Hf O O Hf O O Hf O O Hf O O Hf O O Hf O O Hf O O Hf O O Hf O O Hf O O Hf O O Hf O O Hf O O Hf O O Hf O O Hf O O Hf O Si Mo Si Si Mo Si Si Mo Si Si Mo Si Si Mo Si Si Mo Si Si Mo Si Si Mo Si Si Mo Si Si Mo Si Si Mo Si Si Mo Si Si Mo Si Si Mo Si Si Mo Si", "substrate_atoms": 84, "positions_from_the_learned_potential_A": [[1.76, 0.01, 6.93], [1.76, 1.79, 7.87], [7.11, 1.79, 8.8], [1.76, 0.01, 9.54], [7.1, 0.0, 10.51], [7.12, 1.78, 11.51], [1.78, 0.0, 12.11], [1.78, 1.78, 13.12], [0.0, 1.78, 14.16], [1.78, 0.0, 14.66], [0.0, 0.0, 15.7], [0.0, 1.78, 16.73], [1.78, 0.0, 17.23], [1.78, 1.78, 18.27], [0.0, 1.85, 19.29], [1.76, 0.06, 19.91], [7.12, 7.1, 20.84], [6.56, 1.77, 21.66], [1.28, 0.15, 22.68], [1.9, 1.78, 23.67], [7.02, 2.16, 24.36], [1.76, 3.57, 6.93], [1.76, 5.35, 7.87], [7.11, 5.36, 8.8], [1.76, 3.57, 9.54], [7.1, 3.56, 10.51], [7.12, 5.35, 11.51], [1.78, 3.56, 12.11], [1.78, 5.35, 13.12], [0.0, 5.35, 14.16], [1.78, 3.56, 14.66], [0.0, 3.56, 15.7], [0.0, 5.35, 16.73], [1.78, 3.56, 17.23], [1.78, 5.35, 18.27], [0.01, 5.35, 19.31], [1.8, 3.58, 19.82], [0.03, 3.55, 20.78], [7.08, 5.33, 21.8], [1.33, 3.38, 22.48], [1.2, 5.3, 23.43], [6.4, 5.29, 24.34], [5.32, 0.01, 6.93], [5.32, 1.79, 7.87], [3.54, 1.79, 8.8], [5.33, 0.01, 9.54], [3.54, 0.0, 10.51], [3.56, 1.78, 11.51], [5.35, 0.0, 12.11], [5.35, 1.78, 13.12], [3.56, 1.78, 14.16], [5.35, 0.0, 14.66], [3.56, 0.0, 15.7], [3.56, 1.78, 16.73], [5.35, 0.0, 17.23], [5.35, 1.78, 18.27], [3.58, 1.79, 19.4], [5.34, 7.12, 19.82], [3.6, 0.01, 20.83], [3.39, 1.8, 21.99], [5.03, 6.97, 22.51], [5.33, 1.81, 23.21], [3.82, 1.19, 24.44], [5.32, 3.57, 6.93], [5.32, 5.35, 7.87], [3.54, 5.36, 8.8], [5.33, 3.57, 9.54], [3.54, 3.56, 10.51], [3.56, 5.35, 11.51], [5.35, 3.56, 12.11], [5.35, 5.35, 13.12], [3.56, 5.35, 14.16], [5.35, 3.56, 14.66], [3.56, 3.56, 15.7], [3.56, 5.35, 16.73], [5.35, 3.56, 17.23], [5.35, 5.35, 18.27], [3.55, 5.4, 19.41], [5.29, 3.64, 19.89], [3.54, 3.6, 20.87], [3.05, 5.4, 22.03], [4.95, 3.71, 22.61], [4.47, 5.35, 23.66], [2.83, 4.07, 24.35], [0.08, 2.45, 36.27], [0.79, 4.59, 35.03], [0.08, 2.45, 33.77], [6.49, 0.32, 32.47], [0.08, 2.46, 31.19], [0.8, 4.6, 29.9], [0.06, 2.46, 28.63], [0.83, 4.59, 27.36], [7.12, 2.43, 26.08], [1.51, 6.73, 36.27], [2.22, 1.74, 35.03], [1.51, 6.73, 33.77], [0.79, 4.59, 32.47], [1.5, 6.73, 31.19], [2.2, 1.73, 29.9], [1.52, 6.73, 28.56], [2.15, 1.76, 27.3], [1.58, 6.71, 25.93], [4.36, 1.03, 36.27], [5.07, 3.17, 35.03], [4.36, 1.03, 33.77], [3.64, 6.02, 32.47], [4.36, 1.03, 31.19], [5.07, 3.17, 29.9], [4.35, 1.03, 28.62], [5.06, 3.18, 27.32], [4.22, 1.06, 26.12], [5.78, 5.31, 36.27], [6.49, 0.32, 35.03], [5.78, 5.31, 33.77], [5.07, 3.17, 32.47], [5.78, 5.31, 31.19], [6.5, 0.31, 29.9], [5.79, 5.3, 28.61], [6.48, 0.32, 27.36], [6.01, 5.3, 26.05], [2.93, 3.88, 36.27], [3.64, 6.02, 35.03], [2.93, 3.88, 33.77], [2.22, 1.74, 32.47], [2.93, 3.88, 31.19], [3.64, 6.02, 29.9], [2.95, 3.88, 28.62], [3.7, 6.0, 27.27], [2.9, 3.9, 26.08]], "relaxed_positions_A": [[1.76, 0.01, 6.93], [1.76, 1.79, 7.87], [7.11, 1.79, 8.8], [1.76, 0.01, 9.54], [7.1, 0.0, 10.51], [7.12, 1.78, 11.51], [1.78, 0.0, 12.11], [1.78, 1.78, 13.12], [0.0, 1.78, 14.16], [1.78, 0.0, 14.66], [0.0, 0.0, 15.7], [0.0, 1.78, 16.73], [1.78, 0.0, 17.23], [1.78, 1.78, 18.27], [-0.0, 2.0, 19.22], [1.7, 0.14, 19.93], [7.07, 7.13, 20.95], [6.52, 1.87, 21.63], [1.19, 0.19, 22.7], [1.99, 1.75, 23.67], [7.15, 2.19, 24.29], [1.76, 3.57, 6.93], [1.76, 5.35, 7.87], [7.11, 5.36, 8.8], [1.76, 3.57, 9.54], [7.1, 3.56, 10.51], [7.12, 5.35, 11.51], [1.78, 3.56, 12.11], [1.78, 5.35, 13.12], [0.0, 5.35, 14.16], [1.78, 3.56, 14.66], [0.0, 3.56, 15.7], [0.0, 5.35, 16.73], [1.78, 3.56, 17.23], [1.78, 5.35, 18.27], [0.01, 5.31, 19.27], [1.87, 3.63, 19.79], [0.05, 3.59, 20.73], [7.09, 5.32, 21.78], [1.41, 3.37, 22.38], [1.16, 5.27, 23.45], [6.32, 5.41, 24.31], [5.32, 0.01, 6.93], [5.32, 1.79, 7.87], [3.54, 1.79, 8.8], [5.33, 0.01, 9.54], [3.54, 0.0, 10.51], [3.56, 1.78, 11.51], [5.35, 0.0, 12.11], [5.35, 1.78, 13.12], [3.56, 1.78, 14.16], [5.35, 0.0, 14.66], [3.56, 0.0, 15.7], [3.56, 1.78, 16.73], [5.35, 0.0, 17.23], [5.35, 1.78, 18.27], [3.58, 1.73, 19.33], [5.41, 7.18, 19.75], [3.64, 0.09, 20.77], [3.45, 1.84, 21.97], [5.14, 7.02, 22.34], [5.36, 1.96, 23.23], [3.98, 0.86, 24.29], [5.32, 3.57, 6.93], [5.32, 5.35, 7.87], [3.54, 5.36, 8.8], [5.33, 3.57, 9.54], [3.54, 3.56, 10.51], [3.56, 5.35, 11.51], [5.35, 3.56, 12.11], [5.35, 5.35, 13.12], [3.56, 5.35, 14.16], [5.35, 3.56, 14.66], [3.56, 3.56, 15.7], [3.56, 5.35, 16.73], [5.35, 3.56, 17.23], [5.35, 5.35, 18.27], [3.54, 5.53, 19.36], [5.21, 3.71, 19.91], [3.5, 3.71, 21.02], [3.02, 5.52, 22.02], [4.92, 3.84, 22.66], [4.37, 5.6, 23.7], [2.86, 3.96, 24.26], [0.18, 2.37, 36.18], [0.89, 4.51, 34.93], [0.18, 2.37, 33.68], [6.59, 0.23, 32.37], [0.18, 2.37, 31.1], [0.9, 4.52, 29.81], [0.17, 2.38, 28.5], [0.92, 4.54, 27.23], [7.27, 2.44, 25.99], [1.61, 6.65, 36.18], [2.32, 1.66, 34.93], [1.61, 6.65, 33.68], [0.89, 4.51, 32.37], [1.61, 6.65, 31.1], [2.31, 1.65, 29.8], [1.6, 6.67, 28.43], [2.26, 1.66, 27.13], [1.8, 6.59, 25.8], [4.46, 0.94, 36.18], [5.17, 3.08, 34.93], [4.46, 0.94, 33.68], [3.74, 5.93, 32.37], [4.46, 0.94, 31.1], [5.17, 3.08, 29.8], [4.47, 0.93, 28.49], [5.15, 3.05, 27.16], [4.32, 0.96, 25.99], [5.88, 5.22, 36.18], [6.59, 0.23, 34.93], [5.88, 5.22, 33.68], [5.17, 3.08, 32.37], [5.88, 5.22, 31.1], [6.6, 0.23, 29.79], [5.89, 5.22, 28.5], [6.58, 0.24, 27.26], [6.01, 5.16, 26.0], [3.03, 3.79, 36.18], [3.74, 5.93, 34.93], [3.03, 3.79, 33.68], [2.32, 1.66, 32.37], [3.03, 3.8, 31.1], [3.74, 5.94, 29.8], [3.04, 3.79, 28.49], [3.81, 5.92, 27.13], [3.0, 3.81, 25.95]], "largest_force_eV_per_A": 0.058}, "notes_on_the_results": {"warnings": ["The joined cell has rearranged, moving an atom of O in HfO₂ by 1.6 Å, and another search could end elsewhere."]}, "run_times": ["structure search with the learned potential PET-MAD and D3 (129 atoms): 239 s on 16 vCPUs (AMD EPYC).", "r²SCAN+rVV10 potentials and edges of a bulk crystal in our DFT code (6 atoms): 4 s on 16 vCPUs (AMD EPYC).", "HSE06 band edges of a bulk crystal in our DFT code (6 atoms): 7 s on 16 vCPUs (AMD EPYC).", "r²SCAN+rVV10 relaxation of a slab in our DFT code, 3 runs (45 to 129 atoms): 46 to 1,498 s each on 16 vCPUs (Intel Xeon).", "r²SCAN+rVV10 single point of a slab in our DFT code, 3 runs (45 to 129 atoms): 92 to 654 s each on 16 vCPUs (Intel Xeon)."]}